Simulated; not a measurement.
{"property": "segregation of a dopant, solute or vacancy to a planar fault", "host": "Ge", "host_structure": "diamond-cubic", "fault": "coherent twin boundary on (1 1 1)", "guest": "O on a site of Ge, neutral", "series": ["Guests on sites of Ge at the coherent twin boundary on (1 1 1) in diamond-cubic Ge"], "definition": "A segregation energy is that of the cell with the guest at a site, less that with it at the reference, 7.8 Å from the fault's middle. A negative one means that the fault binds the guest. The record is for this charge alone, which needn't be the stable one.", "method": "r²SCAN, with plane waves and PAW, in a fixed periodic cell of 240 sites, in which the faults lie 16 Å apart and the guest 13.9 Å from its images. The learned potential PET-MAD, which knows no charge, relaxed 20 starts, with the guest or its neighbours pushed off each site. r²SCAN relaxed every atom, from each ideal site and from a form off it, and from six pushes of the guest or a neighbour, shaken and without symmetry. The plane waves faded out smoothly about a cutoff of 540 eV, with Gaussian smearing of 0.01 eV, and energies are taken to zero width. The k-mesh was 2×2×1, shifted off Γ. The DFT code's search for lower electronic states ran on each final structure, and included magnetic ones. HSE06 and PBEsol repeated the main sites as single points on r²SCAN's structures, at 510 and 510 eV. The structures were scaled by 1.000 for PBEsol, which brings the pure host to that functional's own volume. There is no spin–orbit coupling, and no vibration or temperature. Neighbours are listed out to 3.00 Å, or to 1.22 times the nearest one's distance if that is more.", "known_errors": "No segregation energy has been checked against a measurement. Wider or longer cells moved ten guests' energies by 0.003 eV (3%) on average, and at most by 0.019. A search with about three times the starts, and harder shakes, changed one of 32 cases drawn at random by over 0.01 eV: an interstitial H, by 0.08. None of those guests had a lone pair.", "segregation_energy_on_the_site_nearest_the_fault's_middle_eV": {"r2SCAN": -0.044, "HSE06": -0.029, "PBEsol": -0.063}, "agreement": "The methods agree on the sign. They span 0.034, or 75% of their mean size.", "lowest_site_near_the_fault": {"height_ang": -2.06, "segregation_energy_eV": {"r2SCAN": -0.084, "HSE06": -0.077, "PBEsol": -0.086}}, "sites": [{"height_ang": -1.24, "segregation_energy_eV": {"r2SCAN": -0.044, "HSE06": -0.029, "PBEsol": -0.063}, "r2SCAN": {"without_the_guest": {"stacking": "hexagonal", "neighbours_ang": "3 Ge at 2.459, 1 Ge at 2.478", "bader_charge_e": 0.0}, "neighbours_ang": "2 Ge at 1.837, 2 Ge at 2.972", "move_off_the_site_ang": 0.97, "bader_charge_e": -1.28, "gap_on_a_mesh_that_misses_the_band_edges_eV": 0.24}}, {"height_ang": -2.06, "segregation_energy_eV": {"r2SCAN": -0.084, "HSE06": -0.077, "PBEsol": -0.086}, "r2SCAN": {"without_the_guest": {"stacking": "cubic", "neighbours_ang": "4 Ge at 2.458", "bader_charge_e": 0.0}, "neighbours_ang": "2 Ge at 1.839, 1 Ge at 2.966, 1 Ge at 2.971", "move_off_the_site_ang": 0.96, "bader_charge_e": -1.28, "gap_on_a_mesh_that_misses_the_band_edges_eV": 0.29}}, {"height_ang": -4.52, "segregation_energy_eV": {"r2SCAN": 0.022}, "r2SCAN": {"without_the_guest": {"stacking": "cubic", "neighbours_ang": "4 Ge at 2.457", "bader_charge_e": 0.0}, "neighbours_ang": "2 Ge at 1.841, 1 Ge at 2.960, 1 Ge at 2.965", "move_off_the_site_ang": 1.02, "bader_charge_e": -1.28, "gap_on_a_mesh_that_misses_the_band_edges_eV": 0.34}}, {"height_ang": -5.33, "segregation_energy_eV": {"r2SCAN": -0.012}, "r2SCAN": {"without_the_guest": {"stacking": "cubic", "neighbours_ang": "4 Ge at 2.457", "bader_charge_e": 0.0}, "neighbours_ang": "2 Ge at 1.836, 2 Ge at 2.970", "move_off_the_site_ang": 0.99, "bader_charge_e": -1.28, "gap_on_a_mesh_that_misses_the_band_edges_eV": 0.24}}, {"height_ang": -7.79, "role": "the reference", "stands_at_eV": 0.0, "r2SCAN": {"without_the_guest": {"stacking": "cubic", "neighbours_ang": "4 Ge at 2.457", "bader_charge_e": 0.0}, "neighbours_ang": "2 Ge at 1.836, 1 Ge at 2.969, 1 Ge at 2.975", "move_off_the_site_ang": 0.99, "bader_charge_e": -1.28, "gap_on_a_mesh_that_misses_the_band_edges_eV": 0.23}}], "change_in_the_fault's_energy_for_each_percent_of_those_sites_mJ_per_m2": {"about": "It's an estimate for dilute guests spread at random, with no segregation. One part sums the energies on the 6 atomic planes of Ge nearest the fault, and is uncertain by about 0.8, from the reference alone. The other is from the clean fault's energies in the DFT code under biaxial strains of ±2%, as each per cent changes the lattice by −0.184%, taken as alike along all axes.", "r2SCAN": -3.4, "its_parts": {"from_the_sites": -2.5, "from_the_lattice": -0.9}}, "relaxation_volume_at_the_reference_from_the_cell's_pressure_r2SCAN_ang3": -12.6, "clean_fault_r2SCAN": {"energy_mJ_per_m2": 34.0, "expansion_along_the_normal_ang": 0.012, "volume_for_each_site_ang3": 22.88}, "perfect_crystal_r2SCAN": {"space_group": "Fd-3m (227)", "unstrained_cell_to_which_the_indices_refer": {"a_ang": 5.677, "b_ang": 5.677, "c_ang": 5.677, "alpha": 90.0, "beta": 90.0, "gamma": 90.0}, "bulk_modulus_at_fixed_shape_and_sites_GPa": 72, "unstrained_gap_eV": 0.36}, "structures_r2SCAN": {"about": "The atoms are those nearest the guest, in Å from it, with z along the fault's normal.", "cell_ang": [[12.042, -6.952, 0.0], [0.0, 13.905, 0.0], [0.0, 0.0, 32.798]], "at_a_height_of_-1.24_ang": ["O 0.000 0.000 0.000", "Ge 0.004 0.499 1.768", "Ge 0.005 -1.485 -1.082", "Ge -1.704 1.990 -1.400", "Ge 1.714 1.988 -1.398", "Ge 0.004 -1.697 2.797", "Ge -2.048 -2.702 -0.515", "Ge 2.059 -2.699 -0.512", "Ge -1.954 1.858 2.605", "Ge 1.963 1.858 2.605", "Ge 0.006 -1.371 -3.647", "Ge -2.038 -2.768 1.948", "Ge 2.047 -2.768 1.950", "Ge -3.841 0.845 -0.604", "Ge 3.852 0.844 -0.604", "Ge -4.006 0.749 1.864", "Ge -4.000 -1.487 -1.382", "Ge 4.016 0.749 1.865", "Ge 4.012 -1.486 -1.383"], "at_the_reference": ["O 0.000 0.000 0.000", "Ge -0.005 0.500 1.767", "Ge -0.005 -1.486 -1.079", "Ge 1.668 2.007 -1.416", "Ge -1.677 2.008 -1.417", "Ge 2.054 -2.693 -0.518", "Ge 2.046 -0.438 2.722", "Ge -2.065 -2.694 -0.520", "Ge -2.054 -0.438 2.720", "Ge -0.005 2.957 2.517", "Ge -0.006 -1.360 -3.648", "Ge 2.044 -2.749 1.926", "Ge -2.055 -2.749 1.924", "Ge 3.806 0.859 -0.601", "Ge -3.816 0.861 -0.602", "Ge 3.988 0.780 1.854", "Ge -3.999 0.780 1.854", "Ge 3.998 -1.473 -1.378", "Ge -4.009 -1.473 -1.378"]}, "run_times": ["r²SCAN relaxation of the perfect crystal, in the DFT code (2 atoms): 8 s on 8 vCPUs (AMD EPYC).", "r²SCAN relaxation of a fault, with single points of it and of the perfect crystal, in the DFT code (20 atoms): 69 s on 16 vCPUs (AMD EPYC).", "a search of a guest's sites and forms on the learned potential PET-MAD (240 atoms): 83 s on 16 vCPUs (Intel Xeon).", "r²SCAN runs of the wide cell without a guest, in the DFT code, 2 runs (240 atoms): 97 to 154 s each on 16 vCPUs (AMD EPYC, AMD EPYC 9755).", "r²SCAN relaxation and single point of a guest at one site, in the DFT code, 40 runs (240 atoms): 54 to 92 s each on one H100.", "HSE06 single points on r²SCAN's structures, in the DFT code (240 atoms): 241 s on one H100.", "PBEsol search for the perfect crystal's volume, in the DFT code (2 atoms): 3 s on 8 vCPUs (AMD EPYC).", "PBEsol single points on r²SCAN's structures, in the DFT code, 3 runs (240 atoms): 30 to 35 s each on one H100."]}